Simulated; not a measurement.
{"property": "segregation of a dopant, solute or vacancy to a planar fault", "host": "AlN", "host_structure": "wurtzite", "fault": "I2 stacking fault on (0 0 0 1)", "guest": "Mn on a site of Al, at a charge of −1", "series": ["Guests on sites of Al at the I2 stacking fault on (0 0 0 1) in wurtzite AlN"], "definition": "A segregation energy is that of the cell with the guest at a site, less that with it at the reference, 12.2 Å from the fault's middle. A negative one means that the fault binds the guest. The cell has a uniform background of opposite charge, and no free carriers. The record is for this charge alone, which needn't be the stable one. The fault is polar: in r²SCAN an electron's potential energy steps by −0.576 eV across it, as the height rises towards the cation face. So a negative guest lies 0.576 eV higher anywhere below the fault, until free carriers screen the step. Its energies are shifted to count from the crystal on the other side, with the repeated cell's own field taken out. Every method takes r²SCAN's step, so they agree more than they otherwise would.", "method": "r²SCAN, with plane waves and PAW, in a fixed periodic cell of 240 sites, in which the faults lie 25 Å apart and the guest 10.8 Å from its images. The learned potential PET-MAD, which knows no charge, relaxed 24 starts, with the guest or its neighbours pushed off each site. r²SCAN relaxed every atom, from each ideal site, shaken and without symmetry. The plane waves faded out smoothly about a cutoff of 510 eV, with Gaussian smearing of 0.01 eV, and energies are taken to zero width. The k-mesh was 2×2×1, shifted off Γ. The DFT code's search for lower electronic states ran on each final structure, and included magnetic ones. HSE06 and PBEsol repeated the main sites as single points on r²SCAN's structures, at 480 and 480 eV. The structures were scaled by 1.002 for PBEsol, which brings the pure host to that functional's own volume. There is no spin–orbit coupling, and no vibration or temperature. Neighbours are listed out to 2.30 Å, or to 1.22 times the nearest one's distance if that is more.", "known_errors": "No segregation energy has been checked against a measurement. Wider or longer cells moved ten guests' energies by 0.003 eV (3%) on average, and at most by 0.019. A search with about three times the starts, and harder shakes, changed one of 32 cases drawn at random by over 0.01 eV: an interstitial H, by 0.08. None of those guests had a lone pair.", "segregation_energy_on_the_site_nearest_the_fault's_middle_eV": {"r2SCAN": 0.063, "HSE06": 0.1, "PBEsol": 0.016}, "agreement": "The methods agree on the sign. They span 0.084, or 141% of their mean size.", "lowest_site_near_the_fault": {"height_ang": 2.81, "segregation_energy_eV": {"r2SCAN": -0.047, "HSE06": -0.025, "PBEsol": -0.075}}, "sites": [{"height_ang": 0.3, "segregation_energy_eV": {"r2SCAN": 0.063, "HSE06": 0.1, "PBEsol": 0.016}, "r2SCAN": {"without_the_guest": {"stacking": "cubic", "neighbours_ang": "3 N at 1.894, 1 N at 1.908", "bader_charge_e": 2.49}, "neighbours_ang": "3 N at 2.046, 1 N at 2.079", "move_off_the_site_ang": 0.02, "bader_charge_e": 1.27, "moment_muB": 4.21, "gap_on_a_mesh_that_misses_the_band_edges_eV": 2.83}}, {"height_ang": -2.22, "segregation_energy_eV": {"r2SCAN": 0.416, "HSE06": 0.438, "PBEsol": 0.385}, "r2SCAN": {"without_the_guest": {"stacking": "cubic", "neighbours_ang": "3 N at 1.890, 1 N at 1.909", "bader_charge_e": 2.5}, "neighbours_ang": "3 N at 2.053, 1 N at 2.060", "move_off_the_site_ang": 0.04, "bader_charge_e": 1.28, "moment_muB": 4.23, "gap_on_a_mesh_that_misses_the_band_edges_eV": 2.58}}, {"height_ang": 2.81, "segregation_energy_eV": {"r2SCAN": -0.047, "HSE06": -0.025, "PBEsol": -0.075}, "r2SCAN": {"without_the_guest": {"stacking": "hexagonal", "neighbours_ang": "4 N at 1.894", "bader_charge_e": 2.5}, "neighbours_ang": "3 N at 2.045, 1 N at 2.074", "move_off_the_site_ang": 0.01, "bader_charge_e": 1.28, "moment_muB": 4.23, "gap_on_a_mesh_that_misses_the_band_edges_eV": 2.92}}, {"height_ang": -4.71, "segregation_energy_eV": {"r2SCAN": 0.599}, "r2SCAN": {"without_the_guest": {"stacking": "hexagonal", "neighbours_ang": "3 N at 1.890, 1 N at 1.896", "bader_charge_e": 2.5}, "neighbours_ang": "4 N at 2.054", "move_off_the_site_ang": 0.01, "bader_charge_e": 1.29, "moment_muB": 4.25, "gap_on_a_mesh_that_misses_the_band_edges_eV": 2.4}}, {"height_ang": 10.29, "segregation_energy_eV": {"r2SCAN": 0.001}, "r2SCAN": {"without_the_guest": {"stacking": "hexagonal", "neighbours_ang": "3 N at 1.890, 1 N at 1.896", "bader_charge_e": 2.5}, "neighbours_ang": "3 N at 2.054, 1 N at 2.066", "move_off_the_site_ang": 0.02, "bader_charge_e": 1.29, "moment_muB": 4.26, "gap_on_a_mesh_that_misses_the_band_edges_eV": 2.58}}, {"height_ang": -12.18, "role": "the reference", "stands_at_eV": 0.576, "r2SCAN": {"without_the_guest": {"stacking": "hexagonal", "neighbours_ang": "3 N at 1.890, 1 N at 1.896", "bader_charge_e": 2.5}, "neighbours_ang": "3 N at 2.054, 1 N at 2.066", "move_off_the_site_ang": 0.02, "bader_charge_e": 1.29, "moment_muB": 4.26, "gap_on_a_mesh_that_misses_the_band_edges_eV": 2.49}}], "clean_fault_r2SCAN": {"energy_mJ_per_m2": 210, "expansion_along_the_normal_ang": 0.069, "volume_for_each_site_ang3": 10.44}, "perfect_crystal_r2SCAN": {"space_group": "P6_3mc (186)", "unstrained_cell_to_which_the_indices_refer": {"a_ang": 3.107, "b_ang": 3.107, "c_ang": 4.979, "alpha": 90.0, "beta": 90.0, "gamma": 120.0}, "bulk_modulus_at_fixed_shape_and_sites_GPa": 211, "unstrained_gap_eV": 4.91}, "structures_r2SCAN": {"about": "The atoms are those nearest the guest, in Å from it, with z along the fault's normal.", "cell_ang": [[9.321, -5.382, 0.0], [0.0, 10.763, 0.0], [-1.554, -0.897, 24.964]], "at_a_height_of_0.3_ang": ["Mn 0.000 0.000 0.000", "N -1.675 -0.967 -0.668", "N 0.000 1.934 -0.667", "N 1.675 -0.967 -0.667", "N 0.000 0.000 2.079", "Al 1.555 0.898 2.511", "Al 0.000 -1.796 2.511", "Al -1.555 0.898 2.511", "Al 1.564 -0.903 -2.523", "Al -1.564 -0.903 -2.523", "Al 0.000 1.806 -2.523", "Al 1.550 2.700 -0.018", "Al 3.114 -0.007 -0.018", "Al -1.563 -2.693 -0.018", "Al 1.563 -2.693 -0.018", "Al -3.114 -0.007 -0.018", "Al -1.550 2.700 -0.018"], "at_the_reference": ["Mn 0.000 0.000 0.000", "N -1.684 -0.972 -0.663", "N 1.684 -0.972 -0.663", "N 0.000 1.944 -0.663", "N 0.000 0.000 2.066", "Al -1.555 -0.898 2.493", "Al 1.555 -0.898 2.493", "Al 0.000 1.796 2.493", "Al -1.565 -0.903 -2.505", "Al 1.565 -0.903 -2.505", "Al 0.000 1.807 -2.505", "N 0.000 0.000 -3.109", "Al 1.549 2.702 -0.019", "Al 3.114 -0.010 -0.019", "Al -1.565 -2.692 -0.019", "Al 1.565 -2.692 -0.019", "Al -3.114 -0.010 -0.019", "Al -1.549 2.702 -0.019"]}, "run_times": ["r²SCAN relaxation of the perfect crystal, in the DFT code (4 atoms): 10 s on 8 vCPUs (AMD EPYC).", "r²SCAN relaxation of a fault, with single points of it and of the perfect crystal, in the DFT code, 2 runs (20 to 40 atoms): 39 to 118 s each on 16 vCPUs (AMD EPYC).", "a search of a guest's sites and forms on the learned potential PET-MAD (240 atoms): 140 s on 16 vCPUs (AMD EPYC).", "r²SCAN runs of the wide cell without a guest, in the DFT code, 2 runs (240 atoms): 17 to 79 s each on 16 vCPUs (AMD EPYC, Intel Xeon).", "r²SCAN relaxation and single point of a guest at one site, in the DFT code, 6 runs (240 atoms): 390 to 1,835 s each on 16 vCPUs (AMD EPYC, Intel Xeon).", "HSE06 single points on r²SCAN's structures, in the DFT code (240 atoms): 4,598 s on 32 vCPUs (AMD EPYC 9755).", "PBEsol search for the perfect crystal's volume, in the DFT code (4 atoms): 4 s on 8 vCPUs (AMD EPYC).", "PBEsol single points on r²SCAN's structures, in the DFT code, 4 runs (240 atoms): 151 to 400 s each on 16 vCPUs (AMD EPYC 9755, Intel Xeon)."]}